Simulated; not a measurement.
{"formula": "Rb2EuBr4", "space_group": "Pbam", "property": "effective masses", "method": {"name": "r²SCAN+rVV10 without spin–orbit coupling or phonons, as the bare bands' conductivity masses, averaged over each edge's carriers at 300 K", "program": "The DFT code and BoltzTraP2 26.3.1", "known_error": "We have no test on magnets or on bands as narrow as its holes', whose masses depend strongly on the functional, and whose real carriers often hop as small polarons."}, "notes": ["A carrier's mass is the harmonic mean over directions.", "The distance to the next band is the least at one k-point, among the states within 0.1 eV of the edge.", "A density-of-states mass is that of one band with both spins which would hold as many carriers.", "Spin–orbit coupling on its heavy atoms can change the masses markedly.", "The moments are held in their order, which a real crystal may have lost at 300 K. Another order, even of nearly the same energy, can halve or double a heavy mass.", "Values are capped at 50 mₑ. A heavier mass is only rough, and the interpolation's noise can make it far too light.", "r²SCAN+rVV10 puts europium's filled 4f states too high, so the holes here may be theirs where a real crystal's aren't.", "The remaining notes are on the crystal's structure and ground state.", "r²SCAN can make the volume of a compound of divalent Eu 5% too small.", "r²SCAN puts europium's filled 4f states too high, so the real gap may be much wider than r²SCAN's.", "r²SCAN+rVV10 can choose the wrong magnetic order, or give one to a crystal that really has none."], "caution": "Some of these results are doubtful; see the notes after them.", "structure": {"cell": {"a": 8.467, "b": 13.425, "c": 4.669}, "sites": [["Rb", "4g", 0.0809, 0.3204, 0], ["Eu", "2b", 0, 0, 0.5], ["Br", "4g", 0.221, 0.0525, 0], ["Br", "4h", 0.1365, 0.7963, 0.5]], "relaxed_in": "r²SCAN+rVV10", "starting_structure": "a guess, made by putting other elements into another crystal's structure, and relaxing or resizing it with learned potentials"}, "values": {"electron_mass_mₑ": 0.42, "electron_masses_by_direction_mₑ": {"along c": 0.34, "along a": 0.46, "along b": 0.5}, "electron_density_of_states_mass_mₑ": 0.26, "effective_density_of_conduction_states_at_300_K_per_cm3": 3.4e+18, "conduction_bottom_at": "Γ", "distance_to_the_next_conduction_band_of_its_spin_eV": 0.42, "distance_to_the_conduction_bottom_of_the_other_spin_eV": 0.18, "hole_mass_mₑ": "over 50", "hole_masses_by_direction_mₑ": {"along c": 47, "along a": "over 50", "along b": "over 50"}, "hole_density_of_states_mass_mₑ": 38, "effective_density_of_valence_states_at_300_K_per_cm3": 5.9e+21, "valence_top_at": "Γ", "distance_to_the_next_valence_band_of_its_spin_eV": 0.0, "distance_to_the_valence_top_of_the_other_spin_eV": "over 3"}, "ground_state": {"method": "r²SCAN+rVV10", "program": "dft", "energy_above_hull_meV_per_atom": 17, "magnetic_order": "ferromagnetic", "kind_of_order_is_decided_in_this_method": false}, "notes_on_the_results": {"notes": ["Holes, whose edge lies at Γ: 47.4 mₑ along c, 1500 along a and 2600 along b, with a harmonic mean of 140. Their density-of-states mass, that of one band with both spins which would hold as many carriers as all their valleys do, is 38.3 mₑ. Four bands of one spin meet at the edge, to within 5 meV. The other spin's edge lies about 3.66 eV lower.", "The gap of these bands, 1.01 eV, is well under HSE06's, 3.12, so their edges may be other states than the real ones, or have other shapes.", "The remaining notes are on the crystal's structure and ground state.", "The magnetic order is undecided, since the lowest states are too close to rank with confidence.", "The gap depends on the order: in r²SCAN+rVV10 and on the same k-points, another state, with opposed spins and no net moment, has a gap that is 0.08 eV wider."]}, "run_times": {"this_property": ["r²SCAN+rVV10 single point with band energies, 5 runs (14 atoms, 96 k-points, spin-polarised): from 27 s (bands at 30 k-points) to 1.7 min (bands at 320 k-points) on 16 vCPUs (Intel Xeon), summing to 5.2 min.", "BoltzTraP2, band interpolation and Boltzmann transport (14 atoms, 17 bands, 207 irreducible k-points): 5 s on 4 vCPUs (AMD EPYC).", "Together these used 84 vCPU-minutes."]}}